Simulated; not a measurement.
{"material": "P6₃/mmc Ti₂InN(0001) on C2/m BaBiO₃(001)", "family": "metals on semiconductors and insulators", "design": {"substrate": "BaBiO3", "film": "Ti2InN", "fit": 1}, "method": "One abrupt interface between two stoichiometric slabs in vacuum, at 0 K, with the film strained to the substrate. Indices are on the axes of each space group's standard setting. Each crystal was relaxed beforehand in r²SCAN+rVV10 in VASP. The learned potential PET-MAD ranked its faces and endings, and with D3 chose the arrangement, and but for magnetic metals and some other magnets set the film's thinning and inner displacements and each slab's far face, which DFT holds as they are. r²SCAN+rVV10 in our DFT code (PAW, 480 eV, dipole correction) relaxed up to 6 Å on each side of the interface, and the same atoms of each slab alone, for up to three pairs of endings. The values are those of the pair with the highest work of separation less the cost of its two cuts, which is the potential's less what the bare slabs gain in DFT. Band edges are those of the unstrained bulk crystals in HSE06, plus any spin–orbit shift from r²SCAN in VASP, lined up by the atoms' potentials in each slab's middle, and followed to the interface along any field there.", "check_against_measurements": {"summary": "The barriers were compared with published measurements on 249 pairs, whatever face was measured and with a pair's two barriers related by its measured gap, and were 0.45 eV off for electrons and 0.53 for holes (root mean square), with the largest misses on wide gaps. Their differences between two substrates under one metal beat predicting none, though for electrons only narrowly without the gaps of over 5 eV, but those between two metals on one substrate didn't: they were 0.44 eV off against 0.38, though 70% of those measured at 0.2 eV or more had the right sign. The works were compared with those of 62 pairs, mostly from liquid drops on ceramics or glass and then raised by 28% (the median by which the solid metals' calculated surface energies exceed their liquids' measured surface tensions), and were 0.76 J/m² too high on average, most of all on nitrides, SiC and diamond, and their differences were worse than predicting none (1.04 against 0.54 J/m²). The dipole is unchecked. Where two metals' barriers were calculated to differ by 0.65 eV or more, the measured difference was typically a third of that, so a ranking of metals is the calculation's, and may not hold in real contacts. The 25 electron barriers that were calculated at 0.6 eV or less, with 1.5 eV or more for holes, were 0.5 eV too low on average. About a fifth of the library was added after this comparison: most of its magnets, ordered alloys and semimetals, every crystal of over 24 atoms, and those with Pr, Nd or a noble gas. Eleven electron barriers with those metals, seven of them Cr's, were then 0.77 eV off, or 0.43 without Cr on BN, which was 2.2 eV too low. Three more were stopped unfinished.", "properties": {"electron barrier": {"bar": "missed, with an error in a change of substrate of 0.63 eV, against a bar of 0.40 and 1.31 for predicting no change", "least_change_taken_as_resolved": "0.65 eV"}, "hole barrier": {"bar": "missed, with an error in a change of substrate of 0.80 eV, against a bar of 0.40 and 1.71 for predicting no change", "least_change_taken_as_resolved": "0.8 eV"}}, "failed": {"a barrier's change between two metals on one substrate": "an error of 0.44 eV, against a bar of 0.40 and 0.38 for predicting no change", "work of separation": "an error in a change of 1.04 J/m², against a bar of 0.45 and 0.54 for predicting no change"}}, "known_limit": "Against measurements of liquid metals on crystals with a gap, this method's works of separation did worse than predicting no change. They are those of ideal, clean faces, and can be many times the measured ones, above all on diamond, SiC and nitrides. Our DFT code often warns that a k-mesh, which is shifted off Γ, lacks the crystal's symmetry. For 107 bulk crystals with that warning, the HSE06 gaps were within 0.1 eV of VASP's. Its effect on the slabs is untested.", "warnings": ["Spin–orbit coupling may close or invert BaBiO₃'s gap, which these edges don't allow for, so they may be out by a few tenths of an eV.", "Nothing tests how far the two crystals would react in time, or whether this interface could be grown. Other faces, endings or oxygen contents can give very different values."], "caution": "Some of these results are doubtful; see the notes after them.", "substrate": {"formula": "BaBiO3", "space_group": "C2/m", "lattice_lengths_A": [10.615, 6.133, 6.196], "face": "(001)", "cells_in_the_ending": 2, "outer_planes_before_relaxing": "Bi, O₂ at 0.9 Å, Ba₂O₄ at 1.4 Å, Bi₂ at 2.5 Å", "on_the_relaxed_bare_face": "each element's outermost atom lies at a depth of 0.0 Å for Bi, 0.5 Å for O and 1.1 Å for Ba", "hse06_gap_eV": 0.59, "r2scan_rvv10_gap_without_spin_orbit_coupling_eV": 0.24, "spin_orbit_coupling_included": true, "bare_ionisation_energy_eV": 3.87, "bare_electron_affinity_eV": 3.28}, "film": {"formula": "Ti2InN", "space_group": "P6_3/mmc", "lattice_lengths_A": [3.065, 3.065, 13.999], "face": "(0001)", "cells_in_the_ending": 1, "outer_planes_before_relaxing": "In, Ti at 2.4 Å", "on_the_relaxed_bare_face": "each element's outermost atom lies at a depth of 0.0 Å for In, 2.4 Å for Ti and 3.6 Å for N", "note": "The lattice lengths are the unstrained crystal's, and the bare levels the strained film's.", "bare_work_function_eV": 3.9}, "fit": "8 cells of Ti₂InN(0001) on 2 of BaBiO₃(001), with [11-20] along [010], in 65.1 Å² and 164 atoms; the film is strained by +0.1% and +0.0% in the plane and +0.1% along its normal", "values": {"electron_barrier_eV": 0.15, "hole_barrier_eV": 0.44, "work_of_separation_J_per_m2": 0.96, "shortest_distance_across_A": 2.17, "interface_dipole_eV": 0.46}, "standard_errors": {}, "definitions": {"electron_barrier_eV": "The substrate's conduction edge less the Fermi level.", "hole_barrier_eV": "The Fermi level less the substrate's valence edge.", "work_of_separation_J_per_m2": "The energy to part the interface into two relaxed slabs, with the film still strained.", "shortest_distance_across_A": "The shortest distance between an atom of the substrate and one of the film.", "interface_dipole_eV": "How far joining raises the film's levels against the substrate's, from where a common vacuum level puts them."}, "search": ["the learned potential PET-MAD, with D3's dispersion, relaxed 32 placings of 2 pairs of endings, and has a work of separation of 0.67 J/m² for this one", "BaBiO₃(001) is made neutral by a partly filled outer plane, and ends, before relaxing and in 2 cells of its face, in Bi, O₂ at 0.9 Å, Ba₂O₄ at 1.4 Å, Bi₂ at 2.5 Å", "Ti₂InN ends, before relaxing and in one cell of its face, in In, Ti at 2.4 Å"], "other_endings": [], "bonding": "shortest distance across 2.17 Å (In–O, the film's atom first); contacts within 1.17 times their covalent radii and 0.7 Å of both atoms' shortest: In–O 6.1 per nm² at 2.17–2.24 Å, In–Bi 3.1 per nm² at 3.19–3.24 Å, In–Ba 1.5 per nm² at 3.70 Å", "structure": {"cell_A": [[3.068, 5.31, 0.0], [-9.191, 5.31, 0.0], [0.0, 0.0, 51.84]], "symbols": "Bi O O Ba Ba O O O O Bi Bi O O O O Ba Ba O O Bi Bi O O Ba Ba O O O O Bi Bi O O O O Ba Ba O O Bi Bi O O Ba Ba O O O O Bi Bi O O O O Ba Ba O O Bi Bi O O Ba Ba O O O O Bi Bi O O O O Ba Ba O O Bi Bi O O Ba Ba O O O O Bi Bi O O O O Ba Ba O O Bi Ti N Ti In Ti N Ti In Ti N Ti In Ti N Ti In Ti N Ti In Ti N Ti In Ti N Ti In Ti N Ti In Ti N Ti In Ti N Ti In Ti N Ti In Ti N Ti In Ti N Ti In Ti N Ti In Ti N Ti In Ti N Ti In", "substrate_atoms": 100, "positions_from_the_learned_potential_A": [[-5.9, 6.88, 6.59], [-0.72, 0.74, 7.25], [-4.17, 5.95, 7.14], [-2.46, 8.42, 7.67], [-0.23, 3.38, 7.65], [-2.85, 3.33, 7.96], [-6.97, 5.79, 7.98], [-5.45, 8.48, 7.83], [-1.29, 5.94, 7.92], [-2.92, 5.17, 8.87], [-5.91, 10.45, 8.76], [-0.06, 1.66, 9.9], [-4.65, 4.53, 9.88], [-3.14, 7.02, 9.9], [1.5, 4.32, 9.61], [-5.92, 6.99, 10.17], [0.21, 6.84, 9.97], [-1.66, 4.42, 10.43], [-4.8, 9.72, 10.37], [-2.87, 8.74, 11.38], [0.15, 3.4, 11.33], [-7.21, 7.71, 12.32], [-1.08, 7.71, 12.32], [-2.92, 5.23, 12.67], [-9.05, 5.23, 12.67], [0.39, 5.14, 12.89], [-4.25, 7.71, 12.89], [-5.74, 5.14, 12.89], [-1.19, 2.4, 12.89], [-2.92, 1.69, 13.9], [-5.98, 7.0, 13.9], [-6.22, 8.85, 14.9], [-1.58, 6.28, 14.9], [-3.16, 3.54, 14.9], [-7.71, 6.28, 14.9], [-5.98, 3.45, 15.12], [0.15, 3.45, 15.12], [-1.68, 0.97, 15.48], [-4.75, 6.28, 15.48], [-2.94, 5.24, 16.43], [-9.07, 5.24, 16.43], [-4.19, 9.5, 17.37], [-1.13, 4.19, 17.37], [-2.96, 1.71, 17.73], [-6.02, 7.02, 17.73], [0.35, 1.62, 17.95], [-4.29, 4.2, 17.95], [-2.71, 6.93, 17.95], [1.84, 4.2, 17.95], [0.11, 3.48, 18.95], [-6.02, 3.48, 18.95], [-6.27, 5.34, 19.96], [-1.62, 2.76, 19.96], [-0.14, 5.34, 19.96], [-4.69, 8.07, 19.96], [-2.95, 5.25, 20.18], [-6.01, 10.56, 20.18], [1.34, 2.77, 20.53], [-4.79, 2.77, 20.53], [-2.98, 1.72, 21.48], [-6.04, 7.03, 21.48], [-4.23, 5.99, 22.42], [1.9, 5.99, 22.42], [0.06, 3.51, 22.78], [-6.07, 3.51, 22.78], [-5.82, 8.73, 23.0], [-1.27, 5.99, 23.0], [-2.76, 3.42, 23.0], [-7.4, 5.99, 23.0], [-6.06, 10.58, 24.0], [-3.0, 5.27, 24.0], [-3.24, 7.13, 25.01], [1.4, 4.56, 25.01], [-0.18, 1.82, 25.01], [-4.73, 4.56, 25.01], [-3.0, 1.73, 25.23], [-6.06, 7.04, 25.23], [-7.9, 4.56, 25.58], [-1.77, 4.56, 25.58], [0.04, 3.51, 26.55], [-3.02, 8.82, 26.52], [-1.16, 7.73, 27.41], [-7.36, 7.76, 27.46], [3.04, 5.3, 27.9], [-3.09, 5.33, 27.65], [-5.82, 5.22, 28.06], [-1.32, 2.48, 28.21], [0.25, 5.19, 28.29], [-4.38, 7.74, 28.06], [-6.13, 7.06, 29.04], [-3.14, 1.82, 29.12], [-3.65, 3.83, 29.83], [-7.75, 6.23, 29.99], [-6.24, 8.87, 30.0], [-2.04, 6.55, 29.86], [0.3, 3.29, 30.28], [-3.47, 9.05, 30.28], [-4.79, 6.34, 31.17], [-2.08, 1.38, 30.91], [-2.96, 5.24, 31.23], [-6.84, 5.78, 45.25], [-5.3, 4.89, 44.15], [-5.3, 6.66, 43.07], [-6.83, 5.78, 40.71], [-5.31, 6.66, 38.35], [-5.31, 4.9, 37.27], [-6.83, 5.78, 36.13], [-5.33, 6.66, 33.32], [-0.71, 0.47, 45.25], [-8.37, 4.89, 44.15], [-8.37, 6.66, 43.07], [-0.71, 0.47, 40.71], [-8.37, 6.65, 38.35], [-8.37, 4.89, 37.23], [-0.7, 0.46, 36.12], [-8.37, 6.66, 33.72], [-5.31, 8.43, 45.25], [-3.77, 7.55, 44.15], [-6.84, 4.01, 43.07], [-5.3, 8.43, 40.71], [-6.85, 4.01, 38.36], [-3.78, 7.54, 37.27], [-5.31, 8.42, 36.13], [-6.85, 4.0, 33.84], [0.82, 3.12, 45.25], [-6.83, 7.55, 44.15], [-6.83, 9.32, 43.07], [0.83, 3.12, 40.71], [-6.83, 9.32, 38.35], [-6.84, 7.55, 37.26], [0.83, 3.12, 36.16], [-6.83, 9.3, 33.69], [-2.24, 3.12, 45.25], [-0.71, 2.24, 44.15], [-0.71, 4.01, 43.07], [-2.24, 3.12, 40.71], [-0.71, 4.0, 38.35], [-0.7, 2.23, 37.25], [-2.24, 3.11, 36.16], [-0.67, 4.0, 33.8], [-5.31, 3.12, 45.25], [-3.77, 2.24, 44.15], [-3.77, 4.01, 43.07], [-5.3, 3.12, 40.71], [-3.76, 4.01, 38.36], [-3.77, 2.23, 37.29], [-5.32, 3.12, 36.23], [-3.82, 3.9, 33.89], [-0.71, 5.78, 45.25], [0.83, 4.89, 44.15], [-2.24, 1.35, 43.07], [-0.7, 5.78, 40.71], [-2.23, 1.34, 38.34], [0.84, 4.88, 37.26], [-0.7, 5.77, 36.16], [-2.22, 1.34, 33.0], [-3.77, 5.78, 45.25], [-2.24, 4.89, 44.15], [-2.24, 6.66, 43.07], [-3.77, 5.78, 40.71], [-2.24, 6.65, 38.36], [-2.24, 4.89, 37.24], [-3.79, 5.78, 36.12], [-2.19, 6.73, 33.88]], "relaxed_positions_A": [[-5.9, 6.88, 6.59], [-0.72, 0.74, 7.25], [-4.17, 5.95, 7.14], [-2.46, 8.42, 7.67], [-0.23, 3.38, 7.65], [-2.85, 3.33, 7.96], [-6.97, 5.79, 7.98], [-5.45, 8.48, 7.83], [-1.29, 5.94, 7.92], [-2.92, 5.17, 8.87], [-5.91, 10.45, 8.76], [-0.06, 1.66, 9.9], [-4.65, 4.53, 9.88], [-3.14, 7.02, 9.9], [1.5, 4.32, 9.61], [-5.92, 6.99, 10.17], [0.21, 6.84, 9.97], [-1.66, 4.42, 10.43], [-4.8, 9.72, 10.37], [-2.87, 8.74, 11.38], [0.15, 3.4, 11.33], [-7.21, 7.71, 12.32], [-1.08, 7.71, 12.32], [-2.92, 5.23, 12.67], [-9.05, 5.23, 12.67], [0.39, 5.14, 12.89], [-4.25, 7.71, 12.89], [-5.74, 5.14, 12.89], [-1.19, 2.4, 12.89], [-2.92, 1.69, 13.9], [-5.98, 7.0, 13.9], [-6.22, 8.85, 14.9], [-1.58, 6.28, 14.9], [-3.16, 3.54, 14.9], [-7.71, 6.28, 14.9], [-5.98, 3.45, 15.12], [0.15, 3.45, 15.12], [-1.68, 0.97, 15.48], [-4.75, 6.28, 15.48], [-2.94, 5.24, 16.43], [-9.07, 5.24, 16.43], [-4.19, 9.5, 17.37], [-1.13, 4.19, 17.37], [-2.96, 1.71, 17.73], [-6.02, 7.02, 17.73], [0.35, 1.62, 17.95], [-4.29, 4.2, 17.95], [-2.71, 6.93, 17.95], [1.84, 4.2, 17.95], [0.11, 3.48, 18.95], [-6.02, 3.48, 18.95], [-6.27, 5.34, 19.96], [-1.62, 2.76, 19.96], [-0.14, 5.34, 19.96], [-4.69, 8.07, 19.96], [-2.95, 5.25, 20.18], [-6.01, 10.56, 20.18], [1.34, 2.77, 20.53], [-4.79, 2.77, 20.53], [-2.98, 1.72, 21.48], [-6.04, 7.03, 21.48], [-4.23, 5.99, 22.42], [1.9, 5.99, 22.42], [0.06, 3.51, 22.78], [-6.07, 3.51, 22.78], [-5.82, 8.73, 23.0], [-1.27, 5.99, 23.0], [-2.76, 3.42, 23.0], [-7.4, 5.99, 23.0], [-6.06, 10.58, 24.0], [-3.0, 5.27, 24.0], [-3.24, 7.13, 25.01], [1.4, 4.56, 25.01], [-0.18, 1.82, 25.01], [-4.73, 4.56, 25.01], [-3.0, 1.73, 25.23], [-6.06, 7.04, 25.23], [-7.9, 4.56, 25.58], [-1.77, 4.56, 25.58], [-0.0, 3.53, 26.6], [-3.03, 8.83, 26.5], [-1.15, 7.73, 27.42], [-7.38, 7.79, 27.44], [3.03, 5.31, 27.8], [-3.14, 5.35, 27.64], [-5.9, 5.25, 27.96], [-1.26, 2.48, 28.18], [0.26, 5.14, 28.19], [-4.44, 7.79, 27.96], [-6.18, 7.09, 28.98], [-3.18, 1.81, 29.12], [-3.86, 4.01, 29.83], [-7.78, 6.24, 29.96], [-6.26, 8.9, 29.96], [-2.33, 6.61, 29.83], [0.29, 3.3, 30.22], [-3.5, 9.08, 30.24], [-4.87, 6.36, 31.44], [-0.72, 2.39, 32.56], [-3.05, 5.28, 31.21], [-6.84, 5.79, 45.39], [-5.31, 4.9, 44.29], [-5.31, 6.67, 43.21], [-6.84, 5.79, 40.85], [-5.31, 6.68, 38.48], [-5.31, 4.92, 37.39], [-6.82, 5.8, 36.22], [-5.31, 6.68, 33.53], [-0.72, 0.48, 45.39], [-8.37, 4.9, 44.29], [-8.37, 6.67, 43.21], [-0.71, 0.48, 40.85], [-8.36, 6.67, 38.46], [-8.37, 4.9, 37.34], [-0.7, 0.48, 36.22], [-8.35, 6.68, 33.79], [-5.31, 8.44, 45.39], [-3.77, 7.56, 44.29], [-6.84, 4.02, 43.21], [-5.3, 8.44, 40.85], [-6.86, 4.03, 38.48], [-3.79, 7.55, 37.39], [-5.3, 8.43, 36.24], [-6.86, 4.02, 33.92], [0.82, 3.13, 45.39], [-6.84, 7.56, 44.29], [-6.84, 9.33, 43.21], [0.83, 3.13, 40.85], [-6.83, 9.33, 38.46], [-6.83, 7.56, 37.36], [0.84, 3.13, 36.25], [-6.84, 9.35, 33.83], [-2.25, 3.13, 45.39], [-0.71, 2.25, 44.29], [-0.71, 4.02, 43.21], [-2.24, 3.13, 40.85], [-0.7, 4.01, 38.46], [-0.7, 2.25, 37.36], [-2.25, 3.13, 36.24], [-0.68, 4.06, 33.93], [-5.31, 3.13, 45.39], [-3.77, 2.25, 44.29], [-3.78, 4.02, 43.21], [-5.3, 3.13, 40.85], [-3.77, 4.03, 38.48], [-3.77, 2.25, 37.39], [-5.32, 3.14, 36.34], [-3.82, 3.95, 34.01], [-0.71, 5.79, 45.39], [0.82, 4.9, 44.29], [-2.24, 1.36, 43.21], [-0.71, 5.79, 40.85], [-2.23, 1.36, 38.46], [0.83, 4.9, 37.36], [-0.71, 5.8, 36.27], [-2.26, 1.36, 33.76], [-3.78, 5.79, 45.39], [-2.24, 4.9, 44.29], [-2.24, 6.67, 43.21], [-3.77, 5.79, 40.85], [-2.25, 6.66, 38.48], [-2.25, 4.91, 37.36], [-3.8, 5.8, 36.21], [-2.23, 6.75, 33.97]], "largest_force_eV_per_A": 0.035}, "notes_on_the_results": {"warnings": ["BaBiO₃'s bare levels, and so the dipole, are those of its partly filled plane, and may be far from a real surface's. So may the line-up, where the crystals hardly bond.", "The joined cell has rearranged, moving an atom of O in BaBiO₃ by 2.6 Å, and another search could end elsewhere.", "The crystals have begun to react or mix, and the values include that. These atoms have lost at least half of their shortest bonds to their own crystal, and are bonded to the other: 2 O of BaBiO₃ (from Bi to In)."]}, "run_times": ["structure search with the learned potential PET-MAD and D3 (164 atoms): 403 s on 16 vCPUs (AMD EPYC).", "r²SCAN+rVV10 potentials and edges of a bulk crystal in our DFT code (10 atoms): 6 s on 16 vCPUs (Intel Xeon).", "HSE06 band edges of a bulk crystal in our DFT code (10 atoms): 16 s on 16 vCPUs (AMD EPYC).", "r²SCAN+rVV10 relaxation of a slab in our DFT code, 3 runs (64 to 164 atoms): 155 to 2,074 s each on 16 vCPUs (Intel Xeon).", "r²SCAN+rVV10 single point of a slab in our DFT code (164 atoms): 297 s on 60 vCPUs (AMD EPYC).", "r²SCAN+rVV10 single point of a slab in our DFT code, 2 runs (64 to 100 atoms): 142 to 377 s each on 16 vCPUs (Intel Xeon)."]}